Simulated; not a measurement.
{"series": "Diffusion of Bi along grain boundaries of Rh (fcc)", "what_changes": "the boundary", "about": "These values are gathered from the members' own records, and the series may have further members that aren't given here. A pair of members is compared in the methods that have both. The methods disagree on it if two put it in opposite orders, each by more than any stated margin, and it's otherwise too close to tell if one is within that margin. Signs are counted likewise. A percentage is null where the mean size is within the margin. Agreement between methods doesn't show that they're right.", "quantities": [{"quantity": "activation energy in the easiest direction, in eV", "methods_and_checks": ["r²SCAN forms and saddles in the DFT code, from a learned potential's search, with the other methods as single points on those structures, scaled to their own lattices. They're at 0 K, with one defect in a small periodic cell. Each activation energy counts from the lowest state in its own cell, so a boundary that binds the mover can have a higher one than the crystal and still carry more. H, B, C, N and O were made to travel only as interstitials. This sort missed its lab check, of activation energies in metals. Differences between guests in one metal were off by 0.41 eV, or 148% of their measured size. Differences between metals' self-diffusion were off by 0.50 eV, or 54% of their measured size. Most guests' measurements are of the triple product, which includes segregation, and were compared with the route's top over the guest in the perfect crystal. The median of three of our higher-energy boundaries stood for a polycrystal. Each was taken in its easiest direction, though a real polycrystal needs the harder ones too."], "members": [{"member": "Σ11 (113)[1-10] symmetric tilt boundary", "r²SCAN": 2.3, "PBEsol": 2.53, "RPBE": 2.12}, {"member": "Σ5 (210)[001] symmetric tilt boundary", "note": "For Bi in place of Rh, with one Rh vacancy, at the boundary: in this narrow cell it can travel through its periodic image, by a closed row of displaced atoms or by leaving a part of itself behind, which is no lone defect's route. Such forms, and the hops whose proposed paths do so, were set aside. ", "r²SCAN": 2.08, "PBEsol": 2.28, "RPBE": 1.98}, {"member": "Σ5 (310)[001] symmetric tilt boundary", "note": "For Bi as an interstitial, or on a site beside an interstitial Rh atom, at the boundary: its highest hop along [001] moves 7 atoms at once, by 9.8 Å in all, in a cell only 9.7 Å wide, so its barrier may depend on that width.", "r²SCAN": 2.14, "PBEsol": 2.3, "RPBE": 2.0}], "agreement": {"margin": 0.05, "all methods": {"on_each_member's_sign": {"agree": 3, "disagree": 0}, "on_each_pair's_order": {"agree": 2, "disagree": 0, "too_close_to_tell": 1}}, "PBEsol against r²SCAN": {"on_each_member's_sign": {"agree": 3, "disagree": 0}, "on_each_pair's_order": {"agree": 2, "disagree": 0, "too_close_to_tell": 1}, "mean_difference": 0.197, "mean_absolute_difference_as_percent_of_the_mean_size": 9.0, "mean_absolute_difference_in_changes_between_members_as_percent_of_their_mean_size": 31.8}, "RPBE against r²SCAN": {"on_each_member's_sign": {"agree": 3, "disagree": 0}, "on_each_pair's_order": {"agree": 2, "disagree": 0, "too_close_to_tell": 1}, "mean_difference": -0.14, "mean_absolute_difference_as_percent_of_the_mean_size": 6.4, "mean_absolute_difference_in_changes_between_members_as_percent_of_their_mean_size": 36.4}}}, {"quantity": "segregation energy of the lowest state, in eV (negative where it's bound)", "methods_and_checks": ["r²SCAN forms and saddles in the DFT code, from a learned potential's search, with the other methods as single points on those structures, scaled to their own lattices. They're at 0 K, with one defect in a small periodic cell. Each activation energy counts from the lowest state in its own cell, so a boundary that binds the mover can have a higher one than the crystal and still carry more. H, B, C, N and O were made to travel only as interstitials. This sort missed its lab check, of activation energies in metals. Differences between guests in one metal were off by 0.41 eV, or 148% of their measured size. Differences between metals' self-diffusion were off by 0.50 eV, or 54% of their measured size. Most guests' measurements are of the triple product, which includes segregation, and were compared with the route's top over the guest in the perfect crystal. The median of three of our higher-energy boundaries stood for a polycrystal. Each was taken in its easiest direction, though a real polycrystal needs the harder ones too."], "members": [{"member": "Σ11 (113)[1-10] symmetric tilt boundary", "r²SCAN": -0.51, "PBEsol": -0.54, "RPBE": -0.48}, {"member": "Σ5 (210)[001] symmetric tilt boundary", "note": "For Bi in place of Rh, with one Rh vacancy, at the boundary: in this narrow cell it can travel through its periodic image, by a closed row of displaced atoms or by leaving a part of itself behind, which is no lone defect's route. Such forms, and the hops whose proposed paths do so, were set aside. ", "r²SCAN": -1.23, "PBEsol": -1.36, "RPBE": -1.25}, {"member": "Σ5 (310)[001] symmetric tilt boundary", "note": "For Bi as an interstitial, or on a site beside an interstitial Rh atom, at the boundary: its highest hop along [001] moves 7 atoms at once, by 9.8 Å in all, in a cell only 9.7 Å wide, so its barrier may depend on that width.", "r²SCAN": -1.15, "PBEsol": -1.27, "RPBE": -1.13}], "agreement": {"margin": 0.05, "all methods": {"on_each_member's_sign": {"agree": 3, "disagree": 0}, "on_each_pair's_order": {"agree": 3, "disagree": 0}}, "PBEsol against r²SCAN": {"on_each_member's_sign": {"agree": 3, "disagree": 0}, "on_each_pair's_order": {"agree": 3, "disagree": 0}, "mean_difference": -0.0933, "mean_absolute_difference_as_percent_of_the_mean_size": 9.7, "mean_absolute_difference_in_changes_between_members_as_percent_of_their_mean_size": 13.9}, "RPBE against r²SCAN": {"on_each_member's_sign": {"agree": 3, "disagree": 0}, "on_each_pair's_order": {"agree": 3, "disagree": 0}, "mean_difference": 0.01, "mean_absolute_difference_as_percent_of_the_mean_size": 2.4, "mean_absolute_difference_in_changes_between_members_as_percent_of_their_mean_size": 6.9}}}, {"quantity": "activation energy in the easiest direction less the perfect crystal's, in eV", "methods_and_checks": ["r²SCAN forms and saddles in the DFT code, from a learned potential's search, with the other methods as single points on those structures, scaled to their own lattices. They're at 0 K, with one defect in a small periodic cell. Each activation energy counts from the lowest state in its own cell, so a boundary that binds the mover can have a higher one than the crystal and still carry more. H, B, C, N and O were made to travel only as interstitials. This sort missed its lab check, of activation energies in metals. Differences between guests in one metal were off by 0.41 eV, or 148% of their measured size. Differences between metals' self-diffusion were off by 0.50 eV, or 54% of their measured size. Most guests' measurements are of the triple product, which includes segregation, and were compared with the route's top over the guest in the perfect crystal. The median of three of our higher-energy boundaries stood for a polycrystal. Each was taken in its easiest direction, though a real polycrystal needs the harder ones too."], "members": [{"member": "Σ11 (113)[1-10] symmetric tilt boundary", "r²SCAN": -0.88, "PBEsol": -0.98, "RPBE": -0.81}, {"member": "Σ5 (210)[001] symmetric tilt boundary", "note": "For Bi in place of Rh, with one Rh vacancy, at the boundary: in this narrow cell it can travel through its periodic image, by a closed row of displaced atoms or by leaving a part of itself behind, which is no lone defect's route. Such forms, and the hops whose proposed paths do so, were set aside. ", "r²SCAN": -1.1, "PBEsol": -1.23, "RPBE": -0.96}, {"member": "Σ5 (310)[001] symmetric tilt boundary", "note": "For Bi as an interstitial, or on a site beside an interstitial Rh atom, at the boundary: its highest hop along [001] moves 7 atoms at once, by 9.8 Å in all, in a cell only 9.7 Å wide, so its barrier may depend on that width.", "r²SCAN": -1.04, "PBEsol": -1.21, "RPBE": -0.94}], "agreement": {"margin": 0.05, "all methods": {"on_each_member's_sign": {"agree": 3, "disagree": 0}, "on_each_pair's_order": {"agree": 2, "disagree": 0, "too_close_to_tell": 1}}, "PBEsol against r²SCAN": {"on_each_member's_sign": {"agree": 3, "disagree": 0}, "on_each_pair's_order": {"agree": 2, "disagree": 0, "too_close_to_tell": 1}, "mean_difference": -0.133, "mean_absolute_difference_as_percent_of_the_mean_size": 13.2, "mean_absolute_difference_in_changes_between_members_as_percent_of_their_mean_size": 31.8}, "RPBE against r²SCAN": {"on_each_member's_sign": {"agree": 3, "disagree": 0}, "on_each_pair's_order": {"agree": 2, "disagree": 0, "too_close_to_tell": 1}, "mean_difference": 0.103, "mean_absolute_difference_as_percent_of_the_mean_size": 10.3, "mean_absolute_difference_in_changes_between_members_as_percent_of_their_mean_size": 31.8}}}, {"quantity": "activation energy of that mover's dilute flux in the easiest direction less the perfect crystal's, in eV (with the segregation energy counted)", "methods_and_checks": ["r²SCAN forms and saddles in the DFT code, from a learned potential's search, with the other methods as single points on those structures, scaled to their own lattices. They're at 0 K, with one defect in a small periodic cell. Each activation energy counts from the lowest state in its own cell, so a boundary that binds the mover can have a higher one than the crystal and still carry more. H, B, C, N and O were made to travel only as interstitials. This sort missed its lab check, of activation energies in metals. Differences between guests in one metal were off by 0.41 eV, or 148% of their measured size. Differences between metals' self-diffusion were off by 0.50 eV, or 54% of their measured size. Most guests' measurements are of the triple product, which includes segregation, and were compared with the route's top over the guest in the perfect crystal. The median of three of our higher-energy boundaries stood for a polycrystal. Each was taken in its easiest direction, though a real polycrystal needs the harder ones too."], "members": [{"member": "Σ11 (113)[1-10] symmetric tilt boundary", "r²SCAN": -1.39, "PBEsol": -1.52, "RPBE": -1.3}, {"member": "Σ5 (210)[001] symmetric tilt boundary", "note": "For Bi in place of Rh, with one Rh vacancy, at the boundary: in this narrow cell it can travel through its periodic image, by a closed row of displaced atoms or by leaving a part of itself behind, which is no lone defect's route. Such forms, and the hops whose proposed paths do so, were set aside. ", "r²SCAN": -2.33, "PBEsol": -2.59, "RPBE": -2.21}, {"member": "Σ5 (310)[001] symmetric tilt boundary", "note": "For Bi as an interstitial, or on a site beside an interstitial Rh atom, at the boundary: its highest hop along [001] moves 7 atoms at once, by 9.8 Å in all, in a cell only 9.7 Å wide, so its barrier may depend on that width.", "r²SCAN": -2.18, "PBEsol": -2.48, "RPBE": -2.07}], "agreement": {"margin": 0.05, "all methods": {"on_each_member's_sign": {"agree": 3, "disagree": 0}, "on_each_pair's_order": {"agree": 3, "disagree": 0}}, "PBEsol against r²SCAN": {"on_each_member's_sign": {"agree": 3, "disagree": 0}, "on_each_pair's_order": {"agree": 3, "disagree": 0}, "mean_difference": -0.23, "mean_absolute_difference_as_percent_of_the_mean_size": 11.7, "mean_absolute_difference_in_changes_between_members_as_percent_of_their_mean_size": 18.1}, "RPBE against r²SCAN": {"on_each_member's_sign": {"agree": 3, "disagree": 0}, "on_each_pair's_order": {"agree": 3, "disagree": 0}, "mean_difference": 0.107, "mean_absolute_difference_as_percent_of_the_mean_size": 5.4, "mean_absolute_difference_in_changes_between_members_as_percent_of_their_mean_size": 3.2}}}]}